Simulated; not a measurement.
{"formula": "Cs2USe3", "space_group": "C2/m", "property": "Bader charges", "method": {"name": "r²SCAN+rVV10, with Bader's analysis of the density", "program": "our DFT code", "known_error": "In our tests on over 100 crystals, our DFT code's and VASP's mean charges of an element differed by 0.01 e in the median, and by about 0.3 e at most, in perchlorates, where our DFT code's match a calculation with all the electrons."}, "notes": ["A Bader charge is not an oxidation state: in a salt it's usually smaller, and in an alloy it also counts how the atoms share the space.", "Our own script averages the atoms' charges, and gives any maximum of the density on a bond between two like atoms of a non-metal or metalloid to those atoms.", "The values leave out spin–orbit coupling.", "The remaining notes are on the crystal's structure and ground state.", "A partly filled 5f shell has several states in r²SCAN, and a calculation can end in one that is up to 0.1 eV per atom above the lowest, with another gap and another ranking of the magnetic orders.", "The ground state's moments on uranium are the spins alone, without the orbital moments that spin–orbit coupling brings. The real moments on uranium, and their order, may be quite different, or they may vanish.", "r²SCAN puts the filled 5f levels of uranium too high and the empty ones too low, so the real gap may be much wider than r²SCAN's.", "r²SCAN+rVV10 can choose the wrong magnetic order, or give one to a crystal that really has none."], "structure": {"cell": {"a": 7.761, "b": 13.379, "c": 8.752, "beta": 107.41}, "sites": [["Cs", "2a", 0, 0, 0], ["Cs", "2d", 0, 0.5, 0.5], ["Cs", "4g", 0, 0.3531, 0], ["U", "4h", 0, 0.1681, 0.5], ["Se", "4i", 0.1723, 0, 0.6898], ["Se", "8j", 0.2342, 0.1975, 0.3016]], "relaxed_in": "r²SCAN+rVV10", "starting_structure": "a guess, made by putting other elements into another crystal's structure, and relaxing or resizing it with learned potentials"}, "values": {"mean_charges_e": {"Cs": 0.77, "U": 2.01, "Se": -1.18}, "mean_basin_volumes_Å3": {"Cs": 38.7, "U": 22.0, "Se": 39.0}}, "ground_state": {"method": "r²SCAN+rVV10", "program": "our DFT code", "energy_above_hull_meV_per_atom": 0, "magnetic_order": "antiferromagnetic"}, "run_times": {"this_property": ["Our DFT code, r²SCAN+rVV10 single point with Bader charges (12 atoms, 96 k-points, spin-polarised): 3.0 min on 16 vCPUs (Intel Xeon)."]}}